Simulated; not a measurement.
{"series": "Responses to fields and strains: ZnS with 24 X on cation sites, in a cell of 48 formula units, stress-free", "what_changes": "the element X", "about": "These values are gathered from the members' own records, and the series may have further members that aren't given here. A pair of members is compared in the methods that have both. The methods disagree on it if two put it in opposite orders, each by more than any stated margin, and it's otherwise too close to tell if one is within that margin. Signs are counted likewise. A percentage is null where the mean size is within the margin. Agreement between methods doesn't show that they're right.", "quantities": [{"quantity": "the wurtzite phase's static permittivity along c", "methods_and_checks": ["DFT, for one domain at 0 K, from structures that the learned potential PET-MAD proposed. Each functional has its own relaxations. This quantity wasn't checked against measurements in BeO or ZnS."], "members": [{"member": "Mg", "r²SCAN+rVV10": 7.66, "r²SCAN": 7.74, "PBEsol": 8.22, "LDA": 8.06, "HSE06": 7.7}, {"member": "Ca", "note": "No value in r²SCAN+rVV10. It stayed polar, but distorted past our own limit of 0.40 Å rms."}, {"member": "Cd", "r²SCAN+rVV10": 9.09, "r²SCAN": 9.23, "PBEsol": 9.78, "LDA": 9.57, "HSE06": 9.01}], "agreement": {"margin": 0.05, "all methods": {"on_each_member's_sign": {"agree": 2, "disagree": 0}, "on_each_pair's_order": {"agree": 1, "disagree": 0}}, "r²SCAN against r²SCAN+rVV10": {"on_each_member's_sign": {"agree": 2, "disagree": 0}, "on_each_pair's_order": {"agree": 1, "disagree": 0}, "mean_difference": 0.11, "mean_absolute_difference_as_percent_of_the_mean_size": 1.3, "mean_absolute_difference_in_changes_between_members_as_percent_of_their_mean_size": 4.2}, "PBEsol against r²SCAN+rVV10": {"on_each_member's_sign": {"agree": 2, "disagree": 0}, "on_each_pair's_order": {"agree": 1, "disagree": 0}, "mean_difference": 0.625, "mean_absolute_difference_as_percent_of_the_mean_size": 7.5, "mean_absolute_difference_in_changes_between_members_as_percent_of_their_mean_size": 9.1}, "LDA against r²SCAN+rVV10": {"on_each_member's_sign": {"agree": 2, "disagree": 0}, "on_each_pair's_order": {"agree": 1, "disagree": 0}, "mean_difference": 0.44, "mean_absolute_difference_as_percent_of_the_mean_size": 5.3, "mean_absolute_difference_in_changes_between_members_as_percent_of_their_mean_size": 5.6}, "HSE06 against r²SCAN+rVV10": {"on_each_member's_sign": {"agree": 2, "disagree": 0}, "on_each_pair's_order": {"agree": 1, "disagree": 0}, "mean_difference": -0.02, "mean_absolute_difference_as_percent_of_the_mean_size": 0.7, "mean_absolute_difference_in_changes_between_members_as_percent_of_their_mean_size": 8.4}}}, {"quantity": "the wurtzite phase's e33, in C/m²", "methods_and_checks": ["DFT, for one domain at 0 K, from structures that the learned potential PET-MAD proposed. Each functional has its own relaxations. This quantity wasn't checked against measurements in BeO or ZnS."], "members": [{"member": "Mg", "r²SCAN+rVV10": 0.45, "r²SCAN": 0.41, "PBEsol": 0.44, "LDA": 0.47, "HSE06": 0.4}, {"member": "Ca", "note": "No value in r²SCAN+rVV10. It stayed polar, but distorted past our own limit of 0.40 Å rms."}, {"member": "Cd", "r²SCAN+rVV10": 0.39, "r²SCAN": 0.33, "PBEsol": 0.32, "LDA": 0.34, "HSE06": 0.29}], "agreement": {"margin": 0.015, "all methods": {"on_each_member's_sign": {"agree": 2, "disagree": 0}, "on_each_pair's_order": {"agree": 1, "disagree": 0}}, "r²SCAN against r²SCAN+rVV10": {"on_each_member's_sign": {"agree": 2, "disagree": 0}, "on_each_pair's_order": {"agree": 1, "disagree": 0}, "mean_difference": -0.05, "mean_absolute_difference_as_percent_of_the_mean_size": 11.9, "mean_absolute_difference_in_changes_between_members_as_percent_of_their_mean_size": 33.3}, "PBEsol against r²SCAN+rVV10": {"on_each_member's_sign": {"agree": 2, "disagree": 0}, "on_each_pair's_order": {"agree": 1, "disagree": 0}, "mean_difference": -0.04, "mean_absolute_difference_as_percent_of_the_mean_size": 9.5, "mean_absolute_difference_in_changes_between_members_as_percent_of_their_mean_size": 100.0}, "LDA against r²SCAN+rVV10": {"on_each_member's_sign": {"agree": 2, "disagree": 0}, "on_each_pair's_order": {"agree": 1, "disagree": 0}, "mean_difference": -0.015, "mean_absolute_difference_as_percent_of_the_mean_size": 8.3, "mean_absolute_difference_in_changes_between_members_as_percent_of_their_mean_size": 116.7}, "HSE06 against r²SCAN+rVV10": {"on_each_member's_sign": {"agree": 2, "disagree": 0}, "on_each_pair's_order": {"agree": 1, "disagree": 0}, "mean_difference": -0.075, "mean_absolute_difference_as_percent_of_the_mean_size": 17.9, "mean_absolute_difference_in_changes_between_members_as_percent_of_their_mean_size": 83.3}}}, {"quantity": "the wurtzite phase's d33 with its plane clamped, in pm/V", "methods_and_checks": ["DFT, for one domain at 0 K, from structures that the learned potential PET-MAD proposed. Each functional has its own relaxations. This quantity wasn't checked against measurements in BeO or ZnS."], "members": [{"member": "Mg", "r²SCAN+rVV10": 3.83, "r²SCAN": 3.55, "PBEsol": 4.11, "LDA": 4.01, "HSE06": 3.6}, {"member": "Ca", "note": "No value in r²SCAN+rVV10. It stayed polar, but distorted past our own limit of 0.40 Å rms."}, {"member": "Cd", "note": "Its own record lists a doubt. The wurtzite phase's softest strain has a modulus of 20 GPa in r²SCAN+rVV10, 21 GPa in r²SCAN, 20 GPa in PBEsol, 22 GPa in LDA and 21 GPa in HSE06, so the constants d that involve it are uncertain.", "r²SCAN+rVV10": 3.26, "r²SCAN": 2.87, "PBEsol": 2.72, "LDA": 2.68, "HSE06": 2.57}], "agreement": {"margin": 0.05, "all methods": {"on_each_member's_sign": {"agree": 2, "disagree": 0}, "on_each_pair's_order": {"agree": 1, "disagree": 0}}, "r²SCAN against r²SCAN+rVV10": {"on_each_member's_sign": {"agree": 2, "disagree": 0}, "on_each_pair's_order": {"agree": 1, "disagree": 0}, "mean_difference": -0.335, "mean_absolute_difference_as_percent_of_the_mean_size": 9.4, "mean_absolute_difference_in_changes_between_members_as_percent_of_their_mean_size": 19.3}, "PBEsol against r²SCAN+rVV10": {"on_each_member's_sign": {"agree": 2, "disagree": 0}, "on_each_pair's_order": {"agree": 1, "disagree": 0}, "mean_difference": -0.13, "mean_absolute_difference_as_percent_of_the_mean_size": 11.6, "mean_absolute_difference_in_changes_between_members_as_percent_of_their_mean_size": 143.9}, "LDA against r²SCAN+rVV10": {"on_each_member's_sign": {"agree": 2, "disagree": 0}, "on_each_pair's_order": {"agree": 1, "disagree": 0}, "mean_difference": -0.2, "mean_absolute_difference_as_percent_of_the_mean_size": 10.7, "mean_absolute_difference_in_changes_between_members_as_percent_of_their_mean_size": 133.3}, "HSE06 against r²SCAN+rVV10": {"on_each_member's_sign": {"agree": 2, "disagree": 0}, "on_each_pair's_order": {"agree": 1, "disagree": 0}, "mean_difference": -0.46, "mean_absolute_difference_as_percent_of_the_mean_size": 13.0, "mean_absolute_difference_in_changes_between_members_as_percent_of_their_mean_size": 80.7}}}, {"quantity": "the wurtzite phase's thickness coupling kt², in %", "methods_and_checks": ["DFT, for one domain at 0 K, from structures that the learned potential PET-MAD proposed. Each functional has its own relaxations. This quantity wasn't checked against measurements in BeO or ZnS."], "members": [{"member": "Mg", "r²SCAN+rVV10": 2.5, "r²SCAN": 2.1, "PBEsol": 2.4, "LDA": 2.6, "HSE06": 2.1}, {"member": "Ca", "note": "No value in r²SCAN+rVV10. It stayed polar, but distorted past our own limit of 0.40 Å rms."}, {"member": "Cd", "r²SCAN+rVV10": 1.5, "r²SCAN": 1.2, "PBEsol": 1.0, "LDA": 1.1, "HSE06": 0.9}], "agreement": {"margin": 0.15, "all methods": {"on_each_member's_sign": {"agree": 2, "disagree": 0}, "on_each_pair's_order": {"agree": 1, "disagree": 0}}, "r²SCAN against r²SCAN+rVV10": {"on_each_member's_sign": {"agree": 2, "disagree": 0}, "on_each_pair's_order": {"agree": 1, "disagree": 0}, "mean_difference": -0.35, "mean_absolute_difference_as_percent_of_the_mean_size": 17.5, "mean_absolute_difference_in_changes_between_members_as_percent_of_their_mean_size": 10.0}, "PBEsol against r²SCAN+rVV10": {"on_each_member's_sign": {"agree": 2, "disagree": 0}, "on_each_pair's_order": {"agree": 1, "disagree": 0}, "mean_difference": -0.3, "mean_absolute_difference_as_percent_of_the_mean_size": 15.0, "mean_absolute_difference_in_changes_between_members_as_percent_of_their_mean_size": 40.0}, "LDA against r²SCAN+rVV10": {"on_each_member's_sign": {"agree": 2, "disagree": 0}, "on_each_pair's_order": {"agree": 1, "disagree": 0}, "mean_difference": -0.15, "mean_absolute_difference_as_percent_of_the_mean_size": 12.5, "mean_absolute_difference_in_changes_between_members_as_percent_of_their_mean_size": 50.0}, "HSE06 against r²SCAN+rVV10": {"on_each_member's_sign": {"agree": 2, "disagree": 0}, "on_each_pair's_order": {"agree": 1, "disagree": 0}, "mean_difference": -0.5, "mean_absolute_difference_as_percent_of_the_mean_size": 25.0, "mean_absolute_difference_in_changes_between_members_as_percent_of_their_mean_size": 20.0}}}, {"quantity": "the wurtzite phase's C33, in GPa", "methods_and_checks": ["DFT, for one domain at 0 K, from structures that the learned potential PET-MAD proposed. Each functional has its own relaxations. This quantity wasn't checked against measurements in BeO or ZnS."], "members": [{"member": "Mg", "r²SCAN+rVV10": 116.0, "r²SCAN": 115.0, "PBEsol": 108.0, "LDA": 117.0, "HSE06": 111.0}, {"member": "Ca", "note": "No value in r²SCAN+rVV10. It stayed polar, but distorted past our own limit of 0.40 Å rms."}, {"member": "Cd", "r²SCAN+rVV10": 119.0, "r²SCAN": 116.0, "PBEsol": 117.0, "LDA": 128.0, "HSE06": 113.0}], "agreement": {"margin": 1.5, "all methods": {"on_each_member's_sign": {"agree": 2, "disagree": 0}, "on_each_pair's_order": {"agree": 0, "disagree": 0, "too_close_to_tell": 1}}, "r²SCAN against r²SCAN+rVV10": {"on_each_member's_sign": {"agree": 2, "disagree": 0}, "on_each_pair's_order": {"agree": 0, "disagree": 0, "too_close_to_tell": 1}, "mean_difference": -2.0, "mean_absolute_difference_as_percent_of_the_mean_size": 1.7, "mean_absolute_difference_in_changes_between_members_as_percent_of_their_mean_size": 66.7}, "PBEsol against r²SCAN+rVV10": {"on_each_member's_sign": {"agree": 2, "disagree": 0}, "on_each_pair's_order": {"agree": 1, "disagree": 0}, "mean_difference": -5.0, "mean_absolute_difference_as_percent_of_the_mean_size": 4.3, "mean_absolute_difference_in_changes_between_members_as_percent_of_their_mean_size": 200.0}, "LDA against r²SCAN+rVV10": {"on_each_member's_sign": {"agree": 2, "disagree": 0}, "on_each_pair's_order": {"agree": 1, "disagree": 0}, "mean_difference": 5.0, "mean_absolute_difference_as_percent_of_the_mean_size": 4.3, "mean_absolute_difference_in_changes_between_members_as_percent_of_their_mean_size": 266.7}, "HSE06 against r²SCAN+rVV10": {"on_each_member's_sign": {"agree": 2, "disagree": 0}, "on_each_pair's_order": {"agree": 1, "disagree": 0}, "mean_difference": -5.5, "mean_absolute_difference_as_percent_of_the_mean_size": 4.7, "mean_absolute_difference_in_changes_between_members_as_percent_of_their_mean_size": 33.3}}}]}